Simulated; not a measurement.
{"material": "R-3m BaSiF₆(10-10) on Pca2₁ ZrO₂(100)", "family": "junctions of semiconductors and insulators", "design": {"substrate": "ZrO2 Pca2_1", "film": "BaSiF6", "fit": 1}, "method": "One abrupt interface between two stoichiometric slabs in vacuum, at 0 K, with the film strained to the substrate. Indices are on the axes of each space group's standard setting. Each crystal was relaxed beforehand in r²SCAN+rVV10 in VASP. The learned potential PET-MAD ranked its faces and endings, and with D3 chose the arrangement, and but for magnetic metals and some other magnets set the film's thinning and inner displacements and each slab's far face, which DFT holds as they are. r²SCAN+rVV10 in our DFT code (PAW, 480 eV, dipole correction) relaxed up to 6 Å on each side of the interface, and the same atoms of each slab alone, for up to three pairs of endings. The values are those of the pair with the highest work of separation less the cost of its two cuts, which is the potential's less what the bare slabs gain in DFT. Band edges are those of the unstrained bulk crystals in HSE06, plus any spin–orbit shift from r²SCAN in VASP, lined up by the atoms' potentials in each slab's middle, and followed to the interface along any field there.", "check_against_measurements": {"summary": "The valence offsets were compared with published measurements on 103 pairs, whatever face was measured, and the conduction offsets on 40, many of them derived from measured gaps. They were 0.91 and 0.93 eV off (root mean square). Half of the valence offsets were within 0.38 eV, but 19 missed by over 1 eV, and the worst by 3.9 eV. Sorted afterwards, those with a face that is said to be made neutral by a partly filled plane, or with a warning of a field, did no better than predicting no change, and those with a gap of over 6 eV were about 1.2 eV off. The work and the dipole are unchecked. About a fifth of the library was added after this comparison: most of its magnets, ordered alloys and semimetals, every crystal of over 24 atoms, and those with Pr, Nd or a noble gas.", "properties": {"valence offset": {"bar": "missed, with a mean error in a change of 0.92 eV, against a bar of 0.35 and 1.76 for predicting no change", "least_change_taken_as_resolved": "0.95 eV"}, "conduction offset": {"bar": "missed, with a mean error in a change of 0.70 eV, against a bar of 0.35 and 1.42 for predicting no change", "least_change_taken_as_resolved": "0.95 eV"}}}, "warnings": ["Nothing tests how far the two crystals would react in time, or whether this interface could be grown. Other faces, endings or oxygen contents can give very different values."], "caution": "Some of these results are doubtful; see the notes after them.", "substrate": {"formula": "ZrO2", "space_group": "Pca2_1", "lattice_lengths_A": [5.272, 5.064, 5.085], "face": "(100)", "cells_in_the_ending": 1, "outer_planes_before_relaxing": "O, O at 0.5 Å, Zr at 1.1 Å, Zr at 1.4 Å (the cut goes through a plane of O₂, and leaves it partly filled, with O)", "on_the_relaxed_bare_face": "each element's outermost atom lies at a depth of 0.0 Å for O and 0.9 Å for Zr", "hse06_gap_eV": 5.5, "r2scan_rvv10_gap_without_spin_orbit_coupling_eV": 4.39, "spin_orbit_coupling_included": true, "bare_ionisation_energy_eV": 8.52, "bare_electron_affinity_eV": 3.02}, "film": {"formula": "BaSiF6", "space_group": "R-3m", "lattice_lengths_A": [7.131, 7.131, 6.939], "face": "(10-10)", "cells_in_the_ending": 1, "outer_planes_before_relaxing": "F, F₂ at 0.7 Å, BaSi at 1.4 Å, F₃ at 2.1 Å", "on_the_relaxed_bare_face": "each element's outermost atom lies at a depth of 0.0 Å for F, 1.3 Å for Si and 1.5 Å for Ba", "note": "The lattice lengths are the unstrained crystal's, and the bare levels the strained film's.", "hse06_gap_eV": 10.32, "r2scan_rvv10_gap_without_spin_orbit_coupling_eV": 8.84, "spin_orbit_coupling_included": true, "bare_ionisation_energy_eV": 10.49, "bare_electron_affinity_eV": 0.18}, "fit": "1 cell of BaSiF₆(10-10) on 2 of ZrO₂(100), with [0001] along [011], in 51.5 Å² and 156 atoms; the film is strained by +3.5% and +0.6% in the plane and −0.8% along its normal", "values": {"valence_offset_eV": -2.44, "conduction_offset_eV": 2.37, "work_of_separation_J_per_m2": 0.6, "shortest_distance_across_A": 2.38, "interface_dipole_eV": -0.47, "alignment": "straddling (type I), with the lower conduction edge in ZrO₂ and the higher valence edge in ZrO₂"}, "standard_errors": {}, "definitions": {"valence_offset_eV": "The film's valence edge less the substrate's.", "conduction_offset_eV": "The film's conduction edge less the substrate's.", "work_of_separation_J_per_m2": "The energy to part the interface into two relaxed slabs, with the film still strained.", "shortest_distance_across_A": "The shortest distance between an atom of the substrate and one of the film.", "interface_dipole_eV": "How far joining raises the film's levels against the substrate's, from where a common vacuum level puts them."}, "search": ["the learned potential PET-MAD, with D3's dispersion, relaxed 32 placings, and has a work of separation of 0.59 J/m² for this one", "ZrO₂ ends, before relaxing and in one cell of its face, in O, O at 0.5 Å, Zr at 1.1 Å, Zr at 1.4 Å (the cut goes through a plane of O₂, and leaves it partly filled, with O)", "BaSiF₆ ends, before relaxing and in one cell of its face, in F, F₂ at 0.7 Å, BaSi at 1.4 Å, F₃ at 2.1 Å"], "other_endings": [], "bonding": "shortest distance across 2.38 Å (F–Zr, the film's atom first); contacts within 1.17 times their covalent radii and 0.7 Å of both atoms' shortest: F–Zr 3.9 per nm² at 2.38–2.39 Å, Ba–O 3.9 per nm² at 2.77–2.78 Å", "structure": {"cell_A": [[5.064, 5.085, 0.0], [-5.064, 5.085, 0.0], [0.0, 0.0, 51.2]], "symbols": "O O Zr Zr O O O O Zr Zr O O O O Zr Zr O O O O Zr Zr O O O O Zr Zr O O O O Zr Zr O O O O Zr Zr O O O O Zr Zr O O O O Zr Zr O O O O Zr Zr O O O O Zr Zr O O O O Zr Zr O O O O Zr Zr O O O O Zr Zr O O F F F Ba Si F F F F F F Ba Si F F F F F F Ba Si F F F F F F Ba Si F F F F F F Ba Si F F F F F F Ba Si F F F F F F Ba Si F F F F F F Ba Si F F F F F F Ba Si F F F", "substrate_atoms": 84, "positions_from_the_learned_potential_A": [[0.03, 8.92, 6.65], [-2.56, 6.23, 6.83], [1.22, 2.55, 7.59], [-1.23, 5.04, 7.75], [2.74, 3.48, 8.45], [0.1, 1.27, 8.71], [0.11, 3.8, 9.24], [-2.3, 5.95, 9.57], [-1.21, 7.63, 10.19], [-3.87, 5.06, 10.48], [2.21, 3.31, 11.07], [-0.18, 6.35, 11.49], [-0.18, 8.89, 11.81], [-2.89, 5.79, 12.29], [1.18, 2.55, 12.82], [-1.18, 5.09, 13.15], [2.89, 3.25, 13.68], [0.19, 1.27, 14.21], [0.19, 3.81, 14.39], [-2.17, 5.79, 14.92], [-1.18, 7.64, 15.46], [-3.88, 5.09, 15.78], [2.17, 3.25, 16.32], [-0.19, 6.36, 16.85], [-0.19, 8.9, 17.03], [-2.89, 5.79, 17.56], [1.18, 2.55, 18.09], [-1.18, 5.09, 18.42], [2.89, 3.25, 18.95], [0.19, 1.26, 19.42], [0.18, 3.81, 19.74], [-2.2, 5.84, 20.2], [-1.18, 7.61, 20.74], [-3.84, 5.05, 21.06], [2.25, 3.32, 21.64], [-0.11, 6.37, 21.98], [-0.12, 8.92, 22.54], [-2.8, 5.9, 22.93], [1.32, 2.59, 23.45], [-1.36, 4.88, 23.79], [2.69, 3.67, 24.5], [-0.17, 1.71, 24.45], [0.03, 3.84, 6.65], [2.51, 6.23, 6.83], [1.22, 7.64, 7.59], [3.83, 5.04, 7.75], [-2.32, 3.48, 8.45], [0.1, 6.35, 8.71], [0.11, 8.89, 9.24], [2.77, 5.95, 9.57], [-1.21, 2.54, 10.19], [1.19, 5.06, 10.48], [-2.86, 3.31, 11.07], [-0.18, 1.26, 11.49], [-0.18, 3.8, 11.81], [2.17, 5.79, 12.29], [1.18, 7.64, 12.82], [3.88, 5.09, 13.15], [-2.17, 3.25, 13.68], [0.19, 6.36, 14.21], [0.19, 8.9, 14.39], [2.89, 5.79, 14.92], [-1.18, 2.55, 15.46], [1.18, 5.09, 15.78], [-2.89, 3.25, 16.32], [-0.19, 1.27, 16.85], [-0.19, 3.81, 17.03], [2.17, 5.79, 17.56], [1.18, 7.64, 18.09], [3.88, 5.09, 18.42], [-2.17, 3.25, 18.95], [0.18, 6.35, 19.42], [0.19, 8.89, 19.73], [2.86, 5.83, 20.18], [-1.19, 2.52, 20.75], [1.19, 5.08, 21.05], [-2.79, 3.34, 21.65], [-0.11, 1.24, 21.98], [-0.11, 3.85, 22.52], [2.27, 5.88, 22.84], [1.1, 7.45, 23.47], [3.96, 5.23, 23.68], [-2.48, 3.3, 24.33], [-0.15, 6.3, 24.67], [0.52, 9.42, 44.55], [3.29, 3.69, 43.86], [-0.13, 7.11, 43.9], [-2.71, 6.15, 43.07], [-0.22, 8.66, 43.26], [1.35, 8.51, 42.55], [4.71, 5.13, 42.52], [1.24, 5.06, 42.45], [-0.89, 7.96, 41.81], [-1.05, 4.41, 41.96], [0.63, 2.75, 41.98], [2.96, 6.78, 41.16], [0.48, 4.27, 41.2], [1.99, 4.09, 40.44], [0.28, 5.77, 40.41], [-2.94, 5.9, 40.46], [-0.28, 3.47, 39.91], [-0.15, 0.27, 39.77], [-3.58, 3.63, 39.78], [-1.14, 7.74, 39.11], [-3.68, 5.18, 39.09], [-2.14, 5.0, 38.41], [1.3, 1.65, 38.4], [2.95, 6.72, 38.42], [-4.41, 4.49, 37.72], [0.68, 6.21, 37.73], [2.31, 4.47, 37.74], [-0.31, 3.48, 37.05], [2.23, 6.03, 37.05], [3.77, 5.85, 36.37], [2.15, 7.59, 36.36], [-1.27, 7.57, 36.38], [1.5, 5.33, 35.68], [1.53, 1.97, 35.68], [-1.91, 5.32, 35.69], [0.54, 9.42, 35.01], [-1.99, 6.88, 35.01], [-0.45, 6.7, 34.32], [2.99, 3.35, 34.32], [-0.42, 3.33, 34.33], [-2.72, 6.18, 33.64], [-2.69, 2.82, 33.64], [-1.06, 1.08, 33.65], [1.38, 5.18, 32.96], [-1.15, 2.64, 32.96], [0.4, 2.46, 32.28], [-1.23, 4.2, 32.28], [0.42, 9.27, 32.29], [-1.88, 1.94, 31.59], [3.22, 3.66, 31.6], [-0.22, 7.02, 31.61], [-2.82, 6.02, 30.93], [-0.31, 8.58, 30.92], [1.22, 8.41, 30.21], [4.66, 5.06, 30.26], [1.44, 5.07, 30.1], [-1.06, 7.9, 29.56], [-0.86, 4.5, 29.71], [0.81, 2.81, 29.42], [3.15, 6.95, 28.88], [0.57, 4.39, 28.79], [2.03, 4.31, 27.93], [0.39, 5.97, 28.18], [-2.94, 5.39, 28.27], [-0.33, 3.74, 27.55], [4.82, 4.96, 27.64], [1.52, 8.47, 27.15], [-1.34, 7.59, 26.83], [-3.81, 5.03, 26.86], [-2.37, 5.2, 25.93], [1.06, 1.56, 26.62], [0.34, 9.54, 25.41]], "relaxed_positions_A": [[0.03, 8.92, 6.65], [-2.56, 6.23, 6.83], [1.22, 2.55, 7.59], [-1.23, 5.04, 7.75], [2.74, 3.48, 8.45], [0.1, 1.27, 8.71], [0.11, 3.8, 9.24], [-2.3, 5.95, 9.57], [-1.21, 7.63, 10.19], [-3.87, 5.06, 10.48], [2.21, 3.31, 11.07], [-0.18, 6.35, 11.49], [-0.18, 8.89, 11.81], [-2.89, 5.79, 12.29], [1.18, 2.55, 12.82], [-1.18, 5.09, 13.15], [2.89, 3.25, 13.68], [0.19, 1.27, 14.21], [0.19, 3.81, 14.39], [-2.17, 5.79, 14.92], [-1.18, 7.64, 15.46], [-3.88, 5.09, 15.78], [2.17, 3.25, 16.32], [-0.19, 6.36, 16.85], [-0.19, 8.9, 17.03], [-2.89, 5.79, 17.56], [1.18, 2.55, 18.09], [-1.18, 5.09, 18.42], [2.89, 3.25, 18.95], [0.19, 1.26, 19.43], [0.18, 3.81, 19.74], [-2.19, 5.84, 20.2], [-1.18, 7.62, 20.74], [-3.84, 5.06, 21.07], [2.25, 3.31, 21.64], [-0.1, 6.38, 21.97], [-0.12, 8.92, 22.54], [-2.81, 5.9, 22.95], [1.32, 2.59, 23.46], [-1.39, 4.83, 23.8], [2.7, 3.66, 24.5], [-0.18, 1.73, 24.46], [0.03, 3.84, 6.65], [2.51, 6.23, 6.83], [1.22, 7.64, 7.59], [3.83, 5.04, 7.75], [-2.32, 3.48, 8.45], [0.1, 6.35, 8.71], [0.11, 8.89, 9.24], [2.77, 5.95, 9.57], [-1.21, 2.54, 10.19], [1.19, 5.06, 10.48], [-2.86, 3.31, 11.07], [-0.18, 1.26, 11.49], [-0.18, 3.8, 11.81], [2.17, 5.79, 12.29], [1.18, 7.64, 12.82], [3.88, 5.09, 13.15], [-2.17, 3.25, 13.68], [0.19, 6.36, 14.21], [0.19, 8.9, 14.39], [2.89, 5.79, 14.92], [-1.18, 2.55, 15.46], [1.18, 5.09, 15.78], [-2.89, 3.25, 16.32], [-0.19, 1.27, 16.85], [-0.19, 3.81, 17.03], [2.17, 5.79, 17.56], [1.18, 7.64, 18.09], [3.88, 5.09, 18.42], [-2.17, 3.25, 18.95], [0.18, 6.35, 19.42], [0.19, 8.9, 19.74], [2.86, 5.83, 20.19], [-1.19, 2.52, 20.75], [1.2, 5.08, 21.05], [-2.78, 3.36, 21.67], [-0.11, 1.25, 21.99], [-0.1, 3.86, 22.53], [2.26, 5.88, 22.84], [1.07, 7.43, 23.47], [3.95, 5.25, 23.68], [-2.5, 3.27, 24.35], [-0.17, 6.28, 24.66], [0.53, 9.43, 44.51], [3.3, 3.7, 43.81], [-0.12, 7.12, 43.85], [-2.7, 6.16, 43.03], [-0.21, 8.67, 43.21], [1.36, 8.52, 42.5], [4.72, 5.14, 42.47], [1.24, 5.07, 42.4], [-0.88, 7.97, 41.76], [-1.04, 4.41, 41.91], [0.64, 2.76, 41.94], [2.97, 6.79, 41.11], [0.49, 4.28, 41.16], [2.0, 4.09, 40.39], [0.29, 5.77, 40.36], [-2.93, 5.9, 40.41], [-0.27, 3.48, 39.86], [-0.14, 0.27, 39.73], [-3.57, 3.64, 39.73], [-1.13, 7.75, 39.06], [-3.67, 5.19, 39.04], [-2.13, 5.01, 38.36], [1.31, 1.66, 38.36], [2.96, 6.73, 38.37], [-4.4, 4.49, 37.67], [0.69, 6.21, 37.68], [2.32, 4.48, 37.69], [-0.3, 3.49, 37.0], [2.24, 6.04, 37.0], [3.78, 5.86, 36.32], [2.16, 7.59, 36.31], [-1.26, 7.58, 36.33], [1.51, 5.34, 35.63], [1.54, 1.98, 35.64], [-1.9, 5.33, 35.64], [0.55, 9.42, 34.96], [-1.98, 6.88, 34.96], [-0.44, 6.71, 34.28], [3.0, 3.36, 34.27], [-0.41, 3.34, 34.29], [-2.71, 6.19, 33.59], [-2.68, 2.82, 33.59], [-1.05, 1.09, 33.6], [1.39, 5.19, 32.92], [-1.14, 2.65, 32.91], [0.4, 2.47, 32.23], [-1.22, 4.2, 32.23], [0.43, 9.27, 32.24], [-1.87, 1.95, 31.55], [3.23, 3.67, 31.55], [-0.21, 7.02, 31.56], [-2.81, 6.03, 30.88], [-0.3, 8.59, 30.87], [1.23, 8.42, 30.17], [4.67, 5.07, 30.22], [1.42, 5.08, 30.1], [-1.05, 7.9, 29.52], [-0.86, 4.5, 29.66], [0.82, 2.82, 29.4], [3.16, 6.95, 28.81], [0.58, 4.4, 28.77], [2.05, 4.32, 27.93], [0.4, 5.98, 28.16], [-2.96, 5.39, 28.27], [-0.29, 3.75, 27.51], [4.81, 4.99, 27.62], [1.49, 8.48, 27.16], [-1.33, 7.59, 26.81], [-3.82, 5.03, 26.86], [-2.36, 5.18, 25.94], [1.08, 1.57, 26.61], [0.35, 9.56, 25.41]], "largest_force_eV_per_A": 0.068}, "notes_on_the_results": {"warnings": ["ZrO₂'s bare levels, and so the dipole, are those of its partly filled plane, and may be far from a real surface's. So may the line-up, where the crystals hardly bond.", "In the slab of BaSiF₆, the elements' potentials have shifted from the bulk's by amounts that differ by 0.32 eV, and their mean places its edges."]}, "run_times": ["structure search with the learned potential PET-MAD and D3 (156 atoms): 444 s on 16 vCPUs (Intel Xeon).", "r²SCAN+rVV10 potentials and edges of a bulk crystal in our DFT code, 2 runs (8 to 12 atoms): 7 to 8 s each on 16 vCPUs (Intel Xeon).", "HSE06 band edges of a bulk crystal in our DFT code, 2 runs (8 to 12 atoms): 8 s each on 16 vCPUs (AMD EPYC).", "r²SCAN+rVV10 relaxation of a slab in our DFT code, 3 runs (72 to 156 atoms): 63 to 449 s each on 16 vCPUs (Intel Xeon).", "r²SCAN+rVV10 single point of a slab in our DFT code, 3 runs (72 to 156 atoms): 75 to 210 s each on 16 vCPUs (Intel Xeon)."]}